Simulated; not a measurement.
{"property": "local vibrational modes of a defect", "host": "4H-SiC", "formula": "SiC", "defect": "Mg on a site of Si", "symbol": "Mg_Si", "charge": "-1", "space_group_of_the_host": "P6_3mc", "series": ["Local modes of an atom on a site of Si in 4H-SiC", "Local modes of Mg_Si in 4H-SiC, by charge", "Local modes of Mg_Si(-1) across hosts"], "method": "Every value is calculated by DFT, and not measured, in the plane-wave PAW program VASP 6.6.1, and is in the meta-GGA r²SCAN unless it's under another method's name. The cell has 160 sites, on the lattice of r²SCAN in our DFT code, with one mean-value k-point, a cutoff of 500 eV and the PAW files C_GW_new, Mg and Si. Its charge has a uniform background, and its forces no correction for that. Each run began with a rough one in PBEsol, from neutral atoms, whose mismatch in charge can set off a BRMIX warning there. The form and spin that it starts from were the lowest at this charge in HSE06, in a search of many sites, shapes and spins in our DFT code, on an earlier build, in which this charge is stable for some Fermi levels. That leaves out states whose carrier spreads into the host's bands. Such a search misses a lower form in about 4% of cases. r²SCAN relaxed that start, and moved the light atom (Mg#1) by ±0.02 Å along three axes. The other force constants began as the perfect supercell's in r²SCAN, with guessed springs for new bonds. Those that a local mode needs were then calculated, by further moves along it, until at least 95% of it lay along calculated moves. That analysis is by our own code. To compare methods, r²SCAN, the screened hybrid HSE06 and the GGAs PBEsol and RPBE were each set to relax the defect in a cell of 96 sites with one k-point, and to move it there along the highest of those modes, up to three (only the highest of a degenerate set), allowing for a small change in their shape. All keep that one lattice. Each method's own would change its values. There is no dispersion term, spin–orbit coupling, temperature or zero-point expansion of the lattice.", "lab_check": "For modes of heavier atoms, r²SCAN passed a check against 45 measured lines in semiconductors, with none in an oxide. It found no mode for one. Its harmonic values of the rest were 2.0% off on average and 9% at worst, and its changes between defects in one host were 8% off, with the right sign in 269 of the 270 that were over 3%. HSE06 was about 2% off, and PBEsol and RPBE 3 to 4% too low. Over both H and heavier atoms, 45 isotope shifts were 4.6% off. Most of the measured lines were read in abstracts, reviews and tables, and no mode in a gap of the host's bands was among them.", "known_error": "Most defects' modes in such crystals differ by under 3% between this cell and a smaller one. But among those for which the smaller was given up, as here, they differed by up to 15%, and no cell larger than this one was tried. Harder PAW files at 950 eV changed 115 defects' modes by 0.5% on average and 7% at most. Moving every atom changed three defects' by at most 0.2%. A mode near a band's edge can count as local in one cell and not in another, and one can be missed if it's weakly localised, above all in a gap, or if it lies mostly on a displaced neighbour. Under 1,000 cm⁻¹ HSE06's values, which come from its forces, are now and then rough. ", "definitions": "A local mode here lies outside the perfect crystal's phonon bands (over 1% above their top, or in a gap and 2.5% clear of them), and has at least 30% of its kinetic energy on the light atoms and their neighbours. The defect's other atoms may have modes of their own, which are given apart, and only where they were calculated and lie over 2% above the bands. The point group is that of the atoms within about 3 Å of the defect, to 0.05 Å. Modes that it makes degenerate are given as one, at their mean, since the cell's shape and its k-points can split them, and can lower the point group too. Wavenumbers are harmonic unless they're called anharmonic, and are for each element's commonest isotope. Whether a mode shows in infrared absorption or Raman scattering isn't calculated. A light atom's force constants and own wavenumbers are with every other atom held, along its three principal axes, and aren't lines of a spectrum. Its quartiles are those of the wavenumbers among which its kinetic energy along that axis is shared once all atoms move. Inside the host's bands these are rough, since they rest mostly on the perfect crystal's force constants, and are no sharp lines. A small v is a vacancy.", "notes": ["A smaller cell, of 96 sites, was tried first and given up. A light atom's bond came out 1.2% off the search's."], "structure_in_r²SCAN": {"shape": "One Mg lies on a 4-fold site of Si, with 4 C at 2.07 to 2.15 Å.", "point_group": "within 0.15 Å of C3v", "atoms_Å": {"Mg#1": "0.000 0.000 0.000", "C#2": "1.705 0.949 -0.683", "C#3": "-0.009 -0.037 2.078", "C#4": "-1.726 0.947 -0.687", "C#5": "-0.011 -2.036 -0.694", "Si#6": "-1.568 -2.708 0.021", "Si#7": "-0.011 -1.827 -2.530", "Si#8": "1.552 -2.693 0.025", "Si#9": "-1.553 2.630 0.009"}, "largest_force_left_eV/Å": 0.006}, "electrons_in_r²SCAN": {"net_spin_μB": 1, "moments_in_the_atoms'_spheres_μB": {"C#4": 0.09, "C#5": 0.26}, "least_gap_within_one_spin_at_the_k_point_eV": 0.28, "energies_of_other_net_spins_above_it_unrelaxed_with_96_sites_and_one_k_point_eV": {"3 μB": 2.86}}, "top_of_the_host's_phonon_bands_in_r²SCAN": "956 cm⁻¹, from the force constants of a perfect cell of 160 sites. Those lack the long-range field of the longest longitudinal optical waves, which may lie higher, or in a gap. Without that field a gap among the optical bands can also close, and a mode in it then isn't listed.", "local_modes": [{"r²SCAN_wavenumber_cm⁻¹": 706, "degeneracy": 1, "lies": "in the gap between the host's phonon bands, from 627 to 740 cm⁻¹", "motion": "It's mostly a motion of other atoms, with under a tenth of its kinetic energy on Mg#1.", "shares_of_its_kinetic_energy": {"C#3": 0.56, "Mg#1": 0.06, "C#2": 0.03}, "moves_for_a_longest_of_1": {"Mg#1": "0.06 0.03 -0.22", "C#2": "-0.17 -0.11 0.08", "C#3": "0.00 0.04 1.00", "C#4": "-0.07 0.04 -0.02"}, "changes_of_bonds_with_those_moves": {"Mg#1–C#2": -0.35, "Mg#1–C#3": 1.22}, "isotopes_in_r²SCAN": [{"change": "²⁶Mg in place of ²⁴Mg at Mg#1", "wavenumber_cm⁻¹": 704, "shift_cm⁻¹": -1.3}, {"change": "¹³C in place of ¹²C at C#3", "wavenumber_cm⁻¹": 689, "shift_cm⁻¹": -16.5}], "by_method_with_96_sites_and_one_k_point_cm⁻¹": {"r²SCAN": 704, "HSE06": 705, "PBEsol": 690, "RPBE": 696}, "methods'_range_as_%_of_their_mean": 2.2}, {"r²SCAN_wavenumber_cm⁻¹": 704, "degeneracy": 1, "lies": "in the gap between the host's phonon bands, from 627 to 740 cm⁻¹", "motion": "It's mostly a motion of other atoms, with under a tenth of its kinetic energy on Mg#1.", "shares_of_its_kinetic_energy": {"C#2": 0.56, "Mg#1": 0.06, "C#4": 0.02}, "moves_for_a_longest_of_1": {"Mg#1": "-0.22 -0.09 0.03", "C#2": "0.79 0.50 -0.36", "C#3": "0.01 0.01 0.19", "C#4": "0.15 -0.09 0.07"}, "changes_of_bonds_with_those_moves": {"Mg#1–C#2": 1.23, "Mg#1–C#3": 0.15, "Mg#1–C#4": -0.32, "Mg#1–C#5": -0.12}, "isotopes_in_r²SCAN": [{"change": "²⁶Mg in place of ²⁴Mg at Mg#1", "wavenumber_cm⁻¹": 702, "shift_cm⁻¹": -1.9}, {"change": "¹³C in place of ¹²C at C#2", "wavenumber_cm⁻¹": 689, "shift_cm⁻¹": -15.4}], "by_method_with_96_sites_and_one_k_point_cm⁻¹": {"r²SCAN": 694, "HSE06": 700, "PBEsol": 659, "RPBE": 668}, "methods'_range_as_%_of_their_mean": 6.0}, {"r²SCAN_wavenumber_cm⁻¹": 683, "degeneracy": 1, "lies": "in the gap between the host's phonon bands, from 627 to 740 cm⁻¹", "motion": "It's mostly a motion of other atoms, with under a tenth of its kinetic energy on Mg#1.", "shares_of_its_kinetic_energy": {"C#4": 0.57, "Si#9": 0.07, "Mg#1": 0.04}, "moves_for_a_longest_of_1": {"Mg#1": "0.14 -0.08 0.12", "C#2": "0.11 0.10 -0.05", "C#3": "0.00 0.02 -0.07", "C#4": "-0.77 0.54 -0.33", "Si#7": "0.00 0.04 -0.04", "Si#9": "0.06 -0.22 -0.05"}, "changes_of_bonds_with_those_moves": {"Mg#1–C#2": 0.12, "Mg#1–C#3": -0.19, "Mg#1–C#4": 1.19}, "isotopes_in_r²SCAN": [{"change": "²⁶Mg in place of ²⁴Mg at Mg#1", "wavenumber_cm⁻¹": 682, "shift_cm⁻¹": -1.2}, {"change": "¹³C in place of ¹²C at C#4", "wavenumber_cm⁻¹": 668, "shift_cm⁻¹": -15.5}], "by_method_with_96_sites_and_one_k_point_cm⁻¹": {"r²SCAN": 709, "HSE06": 709, "PBEsol": 692, "RPBE": 699}, "methods'_range_as_%_of_their_mean": 2.4}, {"r²SCAN_wavenumber_cm⁻¹": 644, "degeneracy": 1, "lies": "in the gap between the host's phonon bands, from 627 to 740 cm⁻¹", "motion": "It's mostly a motion of other atoms, with under a tenth of its kinetic energy on Mg#1.", "shares_of_its_kinetic_energy": {"C#5": 0.6, "Si#8": 0.08, "Si#7": 0.07, "Si#6": 0.07, "Mg#1": 0.03}, "moves_for_a_longest_of_1": {"Mg#1": "0.01 0.14 0.07", "C#5": "0.03 -0.94 -0.33", "Si#6": "0.15 0.17 -0.04", "Si#7": "0.00 0.09 0.21", "Si#8": "-0.17 0.17 -0.05"}, "changes_of_bonds_with_those_moves": {"Mg#1–C#5": 1.16}, "isotopes_in_r²SCAN": [{"change": "²⁶Mg in place of ²⁴Mg at Mg#1", "wavenumber_cm⁻¹": 643, "shift_cm⁻¹": -0.7}, {"change": "¹³C in place of ¹²C at C#5", "no_value": "It then mixes with other modes, or no longer counts as local."}]}], "light_atoms_in_r²SCAN": [{"atom": "Mg#1", "neighbours_Å": {"C#2": 2.068, "C#3": 2.078, "C#4": 2.086, "C#5": 2.151}, "principal_axes": [{"axis": "-0.73 -0.35 0.59", "force_constant_eV/Å²": 13.8, "own_wavenumber_cm⁻¹": 395, "quartiles_cm⁻¹": [260, 310, 440]}, {"axis": "0.63 0.01 0.78", "force_constant_eV/Å²": 12.8, "own_wavenumber_cm⁻¹": 380, "quartiles_cm⁻¹": [230, 280, 420]}, {"axis": "-0.28 0.94 0.21", "force_constant_eV/Å²": 9.59, "own_wavenumber_cm⁻¹": 330, "quartiles_cm⁻¹": [250, 280, 340]}]}], "bonds_by_method_with_96_sites_and_one_k_point_Å": {"mean from Mg#1 to C#2, C#3 and C#4": {"r²SCAN": 2.071, "HSE06": 2.069, "PBEsol": 2.081, "RPBE": 2.079}}, "host_crystal": {"primitive_cell_Å": ["3.0779 0.0000 0.0000", "-1.5390 2.6655 0.0000", "0.0000 0.0000 10.0772"], "supercell_matrices": {"160 sites": [[0, 4, 0], [2, -1, -1], [-5, -2, 0]], "96 sites": [[4, 2, 0], [-2, 2, 0], [1, 2, 1]]}}, "run_times": ["r²SCAN relaxation, force constants and local modes, in VASP, in the small cell (96 atoms): 7,321 s on 16 vCPUs (AMD EPYC).", "r²SCAN relaxation, force constants and local modes, in VASP, in the main cell (160 atoms): 10,118 s on 16 vCPUs (AMD EPYC).", "r²SCAN relaxation and displacements, in VASP, in the small cell (96 atoms): 1,329 s on 16 vCPUs (AMD EPYC).", "HSE06 relaxation and displacements, in VASP, in the small cell (96 atoms): 2,374 s on 32 vCPUs (AMD EPYC).", "PBEsol relaxation and displacements, in VASP, in the small cell (96 atoms): 439 s on 16 vCPUs (Intel Xeon).", "RPBE relaxation and displacements, in VASP, in the small cell (96 atoms): 709 s on 16 vCPUs (Intel Xeon).", "r²SCAN single point at another spin, in VASP, in the small cell (96 atoms): 183 s on 16 vCPUs (AMD EPYC)."]}